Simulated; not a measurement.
{"material": "I-42d CuBSe₂(110) on R-3m RbLuS₂(10-14)", "family": "junctions of semiconductors and insulators", "design": {"substrate": "RbLuS2", "film": "CuBSe2", "fit": 1}, "method": "One abrupt interface between two stoichiometric slabs in vacuum, at 0 K, with the film strained to the substrate. Indices are on the axes of each space group's standard setting. Each crystal was relaxed beforehand in r²SCAN+rVV10 in VASP. The learned potential PET-MAD ranked its faces and endings, and with D3 chose the arrangement, and but for magnetic metals and some other magnets set the film's thinning and inner displacements and each slab's far face, which DFT holds as they are. r²SCAN+rVV10 in our DFT code (PAW, 480 eV, dipole correction) relaxed up to 6 Å on each side of the interface, and the same atoms of each slab alone, for up to three pairs of endings. The values are those of the pair with the highest work of separation less the cost of its two cuts, which is the potential's less what the bare slabs gain in DFT. Band edges are those of the unstrained bulk crystals in HSE06, plus any spin–orbit shift from r²SCAN in VASP, lined up by the atoms' potentials in each slab's middle, and followed to the interface along any field there.", "check_against_measurements": {"summary": "The valence offsets were compared with published measurements on 103 pairs, whatever face was measured, and the conduction offsets on 40, many of them derived from measured gaps. They were 0.91 and 0.93 eV off (root mean square). Half of the valence offsets were within 0.38 eV, but 19 missed by over 1 eV, and the worst by 3.9 eV. Sorted afterwards, those with a face that is said to be made neutral by a partly filled plane, or with a warning of a field, did no better than predicting no change, and those with a gap of over 6 eV were about 1.2 eV off. The work and the dipole are unchecked. About a fifth of the library was added after this comparison: most of its magnets, ordered alloys and semimetals, every crystal of over 24 atoms, and those with Pr, Nd or a noble gas.", "properties": {"valence offset": {"bar": "missed, with a mean error in a change of 0.92 eV, against a bar of 0.35 and 1.76 for predicting no change", "least_change_taken_as_resolved": "0.95 eV"}, "conduction offset": {"bar": "missed, with a mean error in a change of 0.70 eV, against a bar of 0.35 and 1.42 for predicting no change", "least_change_taken_as_resolved": "0.95 eV"}}}, "known_limit": "Where our DFT code holds a lanthanide's 4f shell in the core, it uses pslibrary's PAW files with an added f projector. That projector was set by agreement with VASP, so a repeat in VASP isn't wholly independent. Our DFT code often warns that a k-mesh, which is shifted off Γ, lacks the crystal's symmetry. For 107 bulk crystals with that warning, the HSE06 gaps were within 0.1 eV of VASP's. Its effect on the slabs is untested.", "warnings": ["The 4f electrons of Lu are held in the core, as for a trivalent atom, by pslibrary's PAW files with an added f projector that was set by agreement with VASP.", "Nothing tests how far the two crystals would react in time, or whether this interface could be grown. Other faces, endings or oxygen contents can give very different values."], "substrate": {"formula": "RbLuS2", "space_group": "R-3m", "lattice_lengths_A": [3.949, 3.949, 22.801], "face": "(10-14)", "cells_in_the_ending": 1, "outer_planes_before_relaxing": "RbLuS, S at 0.5 Å, RbLuS at 3.1 Å", "on_the_relaxed_bare_face": "each element's outermost atom lies at a depth of 0.0 Å for Rb, 0.1 Å for S and 0.6 Å for Lu", "hse06_gap_eV": 3.23, "r2scan_rvv10_gap_without_spin_orbit_coupling_eV": 2.69, "spin_orbit_coupling_included": true, "bare_ionisation_energy_eV": 5.08, "bare_electron_affinity_eV": 1.85}, "film": {"formula": "CuBSe2", "space_group": "I-42d", "lattice_lengths_A": [5.273, 5.273, 9.643], "face": "(110)", "cells_in_the_ending": 1, "outer_planes_before_relaxing": "CuBSe, Se at 0.3 Å, CuBSe at 2.0 Å, Se at 2.2 Å", "on_the_relaxed_bare_face": "each element's outermost atom lies at a depth of 0.0 Å for Se, 1.0 Å for Cu and 1.2 Å for B", "note": "The lattice lengths are the unstrained crystal's, and the bare levels the strained film's.", "hse06_gap_eV": 2.34, "r2scan_rvv10_gap_without_spin_orbit_coupling_eV": 1.66, "spin_orbit_coupling_included": true, "bare_ionisation_energy_eV": 5.4, "bare_electron_affinity_eV": 3.06}, "fit": "3 cells of CuBSe₂(110) on 3 of RbLuS₂(10-14), with [001] along [3-2-1-1], in 105.0 Å² and 204 atoms; the film is strained by +0.6% and −3.3% in the plane and +0.5% along its normal", "values": {"valence_offset_eV": 0.29, "conduction_offset_eV": -0.6, "work_of_separation_J_per_m2": 0.34, "shortest_distance_across_A": 2.25, "interface_dipole_eV": 0.61, "alignment": "straddling (type I), with the lower conduction edge in CuBSe₂ and the higher valence edge in CuBSe₂"}, "standard_errors": {}, "definitions": {"valence_offset_eV": "The film's valence edge less the substrate's.", "conduction_offset_eV": "The film's conduction edge less the substrate's.", "work_of_separation_J_per_m2": "The energy to part the interface into two relaxed slabs, with the film still strained.", "shortest_distance_across_A": "The shortest distance between an atom of the substrate and one of the film.", "interface_dipole_eV": "How far joining raises the film's levels against the substrate's, from where a common vacuum level puts them."}, "search": ["the learned potential PET-MAD, with D3's dispersion, relaxed 32 placings, and has a work of separation of 0.39 J/m² for this one", "RbLuS₂ ends, before relaxing and in one cell of its face, in RbLuS, S at 0.5 Å, RbLuS at 3.1 Å", "CuBSe₂ ends, before relaxing and in one cell of its face, in CuBSe, Se at 0.3 Å, CuBSe at 2.0 Å, Se at 2.2 Å"], "other_endings": [], "bonding": "shortest distance across 2.25 Å (Cu–S, the film's atom first); contacts within 1.17 times their covalent radii and 0.7 Å of both atoms' shortest: Cu–S 1.0 per nm² at 2.25 Å, Se–Lu 1.0 per nm² at 3.02 Å, Se–Rb 3.8 per nm² at 3.32–3.63 Å, Cu–Rb 1.0 per nm² at 3.57 Å", "structure": {"cell_A": [[3.949, 8.863, 0.0], [-11.846, 0.0, 0.0], [0.0, 0.0, 51.84]], "symbols": "S Rb Lu S S Rb Lu S S Rb Lu S S Rb Lu S S Rb Lu S S Rb Lu S S Rb Lu S S Rb Lu S S Rb Lu S S Rb Lu S S Rb Lu S S Rb Lu S S Rb Lu S S Rb Lu S S Rb Lu S S Rb Lu S S Rb Lu S S Rb Lu S S Rb Lu S S Rb Lu S S Rb Lu S Se Cu B Se Se Cu B Se Se Cu B Se Se Cu B Se Se Cu B Se Se Cu B Se Se Cu B Se Se Cu B Se Se Cu B Se Se Cu B Se Se Cu B Se Se Cu B Se Se Cu B Se Se Cu B Se Se Cu B Se Se Cu B Se Se Cu B Se Se Cu B Se Se Cu B Se Se Cu B Se Se Cu B Se Se Cu B Se Se Cu B Se Se Cu B Se Se Cu B Se Se Cu B Se Se Cu B Se Se Cu B Se Se Cu B Se Se Cu B Se", "substrate_atoms": 84, "positions_from_the_learned_potential_A": [[-5.92, 0.9, 6.65], [-3.94, 7.06, 6.6], [-3.95, 2.58, 7.12], [-5.92, 4.45, 7.1], [-3.95, 2.66, 9.69], [-5.92, 0.02, 9.78], [-5.92, 4.53, 9.8], [-7.9, 6.33, 10.01], [-5.92, 4.44, 12.51], [-3.95, 1.83, 12.75], [-3.95, 6.26, 12.75], [-5.92, 8.08, 12.98], [-3.95, 6.19, 15.44], [-5.92, 3.59, 15.68], [-5.92, 8.02, 15.68], [-7.9, 0.98, 15.92], [-5.92, 7.95, 18.38], [-3.95, 5.34, 18.61], [-3.95, 0.91, 18.61], [-5.92, 2.74, 18.85], [-3.95, 0.83, 21.32], [-5.9, 7.15, 21.76], [-5.93, 2.63, 21.58], [-7.87, 4.52, 21.74], [-5.9, 2.64, 24.23], [-7.92, 0.2, 24.98], [-7.91, 4.48, 24.38], [-5.89, 6.15, 25.09], [-1.97, 0.9, 6.65], [0.01, 7.06, 6.6], [0.0, 2.58, 7.12], [-1.97, 4.45, 7.1], [0.0, 2.66, 9.69], [-1.97, 0.02, 9.78], [-1.97, 4.53, 9.8], [-3.95, 6.33, 10.01], [-1.97, 4.44, 12.51], [-0.0, 1.83, 12.75], [-0.0, 6.26, 12.75], [-1.97, 8.08, 12.98], [-0.0, 6.19, 15.44], [-1.97, 3.59, 15.68], [-1.97, 8.02, 15.68], [-3.95, 0.98, 15.92], [-1.97, 7.95, 18.38], [-0.0, 5.34, 18.61], [-0.0, 0.91, 18.61], [-1.97, 2.74, 18.85], [0.01, 0.82, 21.32], [-1.97, 7.14, 21.5], [-1.98, 2.62, 21.55], [-3.98, 4.5, 21.71], [-1.97, 2.66, 24.21], [-0.07, 8.81, 25.02], [-3.91, 4.47, 24.29], [-1.98, 6.21, 24.47], [-9.87, 0.9, 6.65], [-7.89, 7.06, 6.6], [-7.9, 2.58, 7.12], [1.98, 4.45, 7.1], [-7.9, 2.66, 9.69], [-9.87, 0.02, 9.78], [1.97, 4.53, 9.8], [0.0, 6.33, 10.01], [1.97, 4.44, 12.51], [-7.9, 1.83, 12.75], [-7.9, 6.26, 12.75], [1.97, 8.08, 12.98], [-7.9, 6.19, 15.44], [-9.87, 3.59, 15.68], [1.97, 8.02, 15.68], [0.0, 0.98, 15.92], [1.97, 7.95, 18.38], [-7.9, 5.34, 18.61], [-7.9, 0.91, 18.61], [-9.87, 2.74, 18.85], [-7.9, 0.82, 21.33], [1.96, 7.14, 21.59], [-9.85, 2.64, 21.55], [0.01, 4.49, 21.64], [-9.91, 2.65, 24.2], [-11.81, 0.04, 24.67], [0.0, 4.54, 24.21], [1.99, 6.21, 24.66], [-0.33, 8.35, 45.24], [-2.4, 8.48, 44.24], [0.73, 7.19, 44.14], [-2.52, 4.4, 44.51], [0.22, 5.62, 42.97], [-3.9, 0.44, 43.09], [-1.81, 5.27, 42.78], [-2.94, 6.99, 42.56], [-2.22, 4.07, 41.09], [0.75, 6.65, 40.89], [-2.57, 8.17, 40.9], [-0.55, 8.6, 40.78], [-3.18, 7.13, 39.22], [-1.91, 5.17, 39.05], [-3.86, 0.78, 39.04], [0.39, 5.52, 38.86], [-0.26, 8.48, 37.35], [-2.56, 8.13, 37.17], [0.74, 6.68, 37.17], [-2.52, 4.17, 36.99], [0.12, 5.65, 35.47], [-3.88, 0.74, 35.3], [-1.89, 5.21, 35.29], [-2.9, 7.0, 35.11], [-2.24, 4.04, 33.6], [0.73, 6.65, 33.42], [-2.55, 8.16, 33.42], [-0.54, 8.6, 33.24], [-3.19, 7.1, 31.72], [-1.88, 5.16, 31.57], [-3.88, 0.8, 31.58], [0.42, 5.53, 31.38], [-0.27, 8.48, 29.93], [-2.52, 7.82, 29.56], [0.82, 6.73, 29.71], [-2.44, 4.14, 29.5], [0.04, 5.94, 27.96], [-5.43, 6.57, 27.3], [-1.94, 5.78, 28.45], [-3.06, 6.97, 27.46], [0.98, 2.45, 45.24], [-1.09, 2.57, 44.24], [-9.8, 1.28, 44.14], [2.74, 7.36, 44.51], [-6.37, 8.58, 42.97], [1.36, 3.39, 43.09], [3.45, 8.22, 42.78], [-1.62, 1.08, 42.56], [3.05, 7.02, 41.09], [-9.78, 0.74, 40.89], [-1.25, 2.26, 40.9], [0.76, 2.7, 40.78], [-1.86, 1.22, 39.22], [3.36, 8.13, 39.05], [1.4, 3.73, 39.04], [-6.19, 8.48, 38.86], [1.05, 2.57, 37.35], [-1.25, 2.22, 37.17], [-9.78, 0.78, 37.17], [2.75, 7.13, 36.99], [-6.47, 8.6, 35.47], [1.38, 3.69, 35.3], [3.38, 8.16, 35.29], [-1.58, 1.09, 35.11], [3.03, 7.0, 33.6], [-9.8, 0.74, 33.42], [-1.23, 2.25, 33.42], [0.77, 2.69, 33.24], [-1.86, 1.21, 31.71], [3.38, 8.11, 31.56], [1.4, 3.73, 31.56], [-6.16, 8.49, 31.38], [1.05, 2.54, 29.89], [-1.23, 1.96, 29.5], [-9.69, 0.79, 29.69], [2.85, 7.05, 29.49], [-6.49, 8.73, 27.99], [-3.74, 1.13, 28.26], [3.37, 8.65, 28.38], [-1.63, 1.04, 27.35], [-5.6, 5.4, 45.24], [-7.67, 5.52, 44.24], [-4.53, 4.24, 44.14], [-7.79, 1.45, 44.51], [-5.05, 2.67, 42.97], [-5.22, 6.35, 43.09], [-7.08, 2.31, 42.78], [-8.2, 4.03, 42.56], [-7.48, 1.11, 41.09], [-4.52, 3.7, 40.89], [-7.83, 5.22, 40.9], [-5.82, 5.65, 40.78], [-8.44, 4.17, 39.22], [-7.17, 2.22, 39.05], [-5.18, 6.69, 39.04], [-4.87, 2.57, 38.86], [-5.53, 5.52, 37.35], [-7.83, 5.17, 37.17], [-4.52, 3.73, 37.17], [-7.78, 1.22, 36.99], [-5.15, 2.69, 35.47], [-5.2, 6.65, 35.3], [-7.15, 2.25, 35.29], [-8.16, 4.04, 35.11], [-7.5, 1.09, 33.6], [-4.54, 3.7, 33.42], [-7.81, 5.21, 33.42], [-5.81, 5.65, 33.24], [-8.44, 4.19, 31.67], [-7.15, 2.23, 31.58], [-5.21, 6.67, 31.51], [-4.86, 2.61, 31.37], [-5.53, 5.57, 29.77], [-7.77, 4.85, 29.32], [-4.47, 3.81, 29.68], [-7.67, 1.16, 29.51], [-5.18, 2.94, 27.92], [1.38, 4.04, 28.17], [-7.17, 2.73, 28.35], [-8.36, 3.8, 27.25]], "relaxed_positions_A": [[-5.92, 0.9, 6.65], [-3.94, 7.06, 6.6], [-3.95, 2.58, 7.12], [-5.92, 4.45, 7.1], [-3.95, 2.66, 9.69], [-5.92, 0.02, 9.78], [-5.92, 4.53, 9.8], [-7.9, 6.33, 10.01], [-5.92, 4.44, 12.51], [-3.95, 1.83, 12.75], [-3.95, 6.26, 12.75], [-5.92, 8.08, 12.98], [-3.95, 6.19, 15.44], [-5.92, 3.59, 15.68], [-5.92, 8.02, 15.68], [-7.9, 0.98, 15.92], [-5.92, 7.95, 18.38], [-3.95, 5.34, 18.61], [-3.95, 0.91, 18.61], [-5.92, 2.74, 18.85], [-3.95, 0.85, 21.33], [-5.9, 7.16, 21.67], [-5.93, 2.64, 21.56], [-7.87, 4.51, 21.74], [-5.91, 2.68, 24.23], [-7.88, 0.18, 24.85], [-7.92, 4.49, 24.35], [-5.89, 6.18, 24.99], [-1.97, 0.9, 6.65], [0.01, 7.06, 6.6], [0.0, 2.58, 7.12], [-1.97, 4.45, 7.1], [0.0, 2.66, 9.69], [-1.97, 0.02, 9.78], [-1.97, 4.53, 9.8], [-3.95, 6.33, 10.01], [-1.97, 4.44, 12.51], [0.0, 1.83, 12.75], [0.0, 6.26, 12.75], [-1.97, 8.08, 12.98], [0.0, 6.19, 15.44], [-1.97, 3.59, 15.68], [-1.97, 8.02, 15.68], [-3.95, 0.98, 15.92], [-1.97, 7.95, 18.38], [0.0, 5.34, 18.61], [0.0, 0.91, 18.61], [-1.97, 2.74, 18.85], [0.01, 0.85, 21.32], [-1.97, 7.15, 21.5], [-1.98, 2.63, 21.54], [-3.97, 4.5, 21.7], [-1.97, 2.68, 24.22], [-0.04, 8.86, 24.9], [-3.9, 4.48, 24.26], [-1.97, 6.21, 24.49], [-9.87, 0.9, 6.65], [-7.89, 7.06, 6.6], [-7.9, 2.58, 7.12], [1.98, 4.45, 7.1], [-7.9, 2.66, 9.69], [-9.87, 0.02, 9.78], [1.97, 4.53, 9.8], [0.0, 6.33, 10.01], [1.97, 4.44, 12.51], [-7.9, 1.83, 12.75], [-7.9, 6.26, 12.75], [1.97, 8.08, 12.98], [-7.9, 6.19, 15.44], [-9.87, 3.59, 15.68], [1.97, 8.02, 15.68], [0.0, 0.98, 15.92], [1.97, 7.95, 18.38], [-7.9, 5.34, 18.61], [-7.9, 0.91, 18.61], [-9.87, 2.74, 18.85], [-7.9, 0.85, 21.34], [1.96, 7.15, 21.58], [-9.85, 2.65, 21.53], [0.01, 4.48, 21.65], [-9.89, 2.68, 24.22], [-11.8, 0.06, 24.64], [0.01, 4.54, 24.2], [1.99, 6.21, 24.69], [-0.34, 8.35, 45.26], [-2.41, 8.47, 44.26], [0.73, 7.19, 44.16], [-2.53, 4.4, 44.53], [0.21, 5.62, 42.98], [-3.9, 0.44, 43.11], [-1.82, 5.26, 42.8], [-2.94, 6.98, 42.58], [-2.22, 4.06, 41.11], [0.74, 6.65, 40.91], [-2.57, 8.17, 40.92], [-0.56, 8.6, 40.8], [-3.18, 7.12, 39.24], [-1.91, 5.17, 39.07], [-3.87, 0.77, 39.06], [0.39, 5.52, 38.88], [-0.27, 8.47, 37.37], [-2.56, 8.12, 37.18], [0.74, 6.68, 37.19], [-2.52, 4.17, 37.01], [0.11, 5.64, 35.49], [-3.88, 0.74, 35.32], [-1.89, 5.2, 35.31], [-2.9, 6.99, 35.13], [-2.24, 4.04, 33.62], [0.73, 6.65, 33.44], [-2.55, 8.16, 33.44], [-0.55, 8.6, 33.26], [-3.2, 7.11, 31.74], [-1.9, 5.16, 31.58], [-3.89, 0.8, 31.6], [0.4, 5.53, 31.39], [-0.26, 8.48, 29.94], [-2.52, 7.8, 29.53], [0.82, 6.71, 29.71], [-2.45, 4.12, 29.51], [0.02, 5.93, 27.97], [-5.4, 6.66, 27.14], [-1.96, 5.81, 28.48], [-3.05, 6.97, 27.43], [0.98, 2.44, 45.26], [-1.09, 2.56, 44.26], [-9.8, 1.28, 44.16], [2.74, 7.35, 44.53], [-6.37, 8.57, 42.98], [1.36, 3.39, 43.11], [3.45, 8.22, 42.8], [-1.62, 1.08, 42.58], [3.04, 7.02, 41.11], [-9.78, 0.74, 40.91], [-1.26, 2.26, 40.92], [0.76, 2.69, 40.8], [-1.86, 1.21, 39.24], [3.35, 8.12, 39.07], [1.4, 3.73, 39.06], [-6.19, 8.47, 38.88], [1.05, 2.56, 37.37], [-1.25, 2.21, 37.18], [-9.79, 0.77, 37.19], [2.74, 7.12, 37.01], [-6.47, 8.6, 35.49], [1.38, 3.69, 35.32], [3.37, 8.16, 35.31], [-1.58, 1.09, 35.13], [3.03, 6.99, 33.62], [-9.8, 0.74, 33.44], [-1.23, 2.25, 33.44], [0.77, 2.69, 33.26], [-1.87, 1.22, 31.72], [3.37, 8.12, 31.56], [1.39, 3.73, 31.58], [-6.18, 8.48, 31.4], [1.04, 2.53, 29.91], [-1.25, 1.95, 29.46], [-9.7, 0.77, 29.7], [2.84, 7.03, 29.5], [-6.5, 8.73, 28.0], [-3.73, 1.13, 28.27], [3.36, 8.64, 28.4], [-1.63, 1.01, 27.33], [-5.6, 5.4, 45.26], [-7.67, 5.52, 44.26], [-4.53, 4.23, 44.16], [-7.79, 1.44, 44.53], [-5.05, 2.67, 42.98], [-5.22, 6.34, 43.11], [-7.08, 2.31, 42.8], [-8.2, 4.03, 42.58], [-7.49, 1.11, 41.11], [-4.52, 3.69, 40.91], [-7.84, 5.21, 40.92], [-5.82, 5.65, 40.8], [-8.44, 4.17, 39.24], [-7.17, 2.21, 39.07], [-5.18, 6.68, 39.06], [-4.87, 2.56, 38.88], [-5.53, 5.52, 37.37], [-7.83, 5.17, 37.18], [-4.52, 3.73, 37.19], [-7.79, 1.21, 37.01], [-5.15, 2.69, 35.49], [-5.2, 6.64, 35.32], [-7.16, 2.25, 35.31], [-8.16, 4.04, 35.13], [-7.5, 1.09, 33.62], [-4.54, 3.69, 33.44], [-7.81, 5.2, 33.44], [-5.81, 5.64, 33.26], [-8.45, 4.19, 31.69], [-7.17, 2.23, 31.59], [-5.22, 6.67, 31.54], [-4.87, 2.6, 31.39], [-5.52, 5.56, 29.8], [-7.77, 4.84, 29.33], [-4.48, 3.8, 29.71], [-7.68, 1.15, 29.53], [-5.19, 2.94, 27.95], [1.38, 4.04, 28.17], [-7.18, 2.74, 28.38], [-8.35, 3.8, 27.26]], "largest_force_eV_per_A": 0.061}, "run_times": ["structure search with the learned potential PET-MAD and D3 (204 atoms): 229 s on 16 vCPUs (Intel Xeon).", "r²SCAN+rVV10 potentials and edges of a bulk crystal in our DFT code (4 atoms): 9 s on 16 vCPUs (AMD EPYC).", "HSE06 band edges of a bulk crystal in our DFT code (4 atoms): 22 s on 16 vCPUs (AMD EPYC).", "r²SCAN+rVV10 potentials and edges of a bulk crystal in our DFT code (8 atoms): 9 s on 16 vCPUs (AMD EPYC).", "HSE06 band edges of a bulk crystal in our DFT code (8 atoms): 15 s on 16 vCPUs (AMD EPYC).", "r²SCAN+rVV10 relaxation of a slab in our DFT code, 2 runs (84 to 204 atoms): 267 to 6,468 s each on 16 vCPUs (Intel Xeon).", "r²SCAN+rVV10 single point of a slab in our DFT code (204 atoms): 1,633 s on 60 vCPUs (Intel Xeon).", "r²SCAN+rVV10 single point of a slab in our DFT code (84 atoms): 149 s on 16 vCPUs (Intel Xeon).", "r²SCAN+rVV10 relaxation of a slab in our DFT code (120 atoms): 265 s on 16 vCPUs (Intel Xeon).", "r²SCAN+rVV10 single point of a slab in our DFT code (120 atoms): 180 s on 16 vCPUs (Intel Xeon)."]}